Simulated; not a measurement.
{"material": "amorphous Al₅₁Sr₂₉Si₂₀ oxide", "family": "silicate, aluminate and oxynitride glasses", "design": {"Al": 51, "Mg": 0, "Sr": 29, "La": 0, "Y": 0, "Sc": 0, "Ta": 0, "Ti": 0, "nitrogen": 0}, "nominal_atomic_percent": {"Al": 20.77, "Sr": 11.81, "Si": 8.15, "O": 59.27}, "method": "One small cell of this glass, which a learned potential quenched from the melt. r²SCAN in the DFT code relaxed the atoms without spin, in a cell whose volume the potential had set, and HSE06 was run on the result. A gap lies between a cell's highest filled and lowest empty levels at Γ, so tail and defect states count. The formation energy is from the elements' crystals and O₂ and N₂ molecules, with no correction. The quench is many orders of magnitude faster than any real melt's, and the glass has no hydrogen or pores, so a deposited film may be denser or lighter. This composition may crystallise or unmix when it is really melted.", "check_against_measurements": "None of these values has been checked against measurements.", "atoms_in_the_cell": {"Al": 16, "O": 47, "Si": 7, "Sr": 9}, "shows_crystalline_order": false, "formation_energy_ev_per_atom": -3.183, "r2scan_gap_ev": 4.34, "hse06_gap_ev": 5.412, "relaxation": {"converged": true, "steps": 8, "energy_change_ev": -0.071, "largest_force_left_ev_per_angstrom": 0.03}, "structure_from_the_learned_potential": {"cubic_cell_side_angstrom": 10.358, "positions_angstrom": {"Al": [[5.394, 2.239, 9.868], [4.725, 10.123, 1.389], [2.678, 1.995, 1.351], [10.286, 0.671, 0.24], [0.159, 1.363, 7.467], [0.178, 8.228, 1.57], [8.113, 1.492, 5.371], [4.453, 7.288, 10.337], [6.277, 5.212, 0.803], [7.325, 3.954, 6.58], [9.522, 4.142, 4.225], [5.227, 1.982, 6.646], [9.051, 6.29, 2.338], [7.478, 7.335, 6.986], [8.458, 3.446, 1.591], [2.836, 0.138, 6.387]], "O": [[2.902, 3.71, 1.727], [4.689, 7.201, 6.005], [2.321, 1.204, 2.916], [0.625, 3.857, 5.137], [1.592, 0.411, 7.534], [6.949, 1.376, 9.745], [7.496, 8.028, 5.387], [0.232, 9.292, 0.168], [9.478, 1.058, 8.969], [2.246, 9.683, 4.931], [0.309, 6.453, 1.621], [4.005, 7.143, 8.605], [0.844, 6.632, 9.075], [7.946, 2.979, 7.849], [1.306, 1.716, 0.356], [8.874, 5.755, 3.99], [5.63, 3.624, 6.07], [6.274, 8.276, 7.909], [8.824, 8.055, 2.125], [5.726, 3.958, 10.09], [8.942, 3.174, 10.293], [0.648, 3.039, 7.7], [6.608, 1.051, 6.131], [7.929, 5.172, 1.456], [8.93, 0.596, 1.348], [3.906, 9.365, 7.194], [10.112, 5.409, 7.032], [1.211, 9.022, 2.773], [3.215, 5.557, 3.556], [9.554, 0.867, 6.1], [4.679, 2.234, 8.282], [4.208, 8.98, 0.209], [7.074, 5.635, 6.854], [6.418, 10.161, 1.879], [3.931, 9.584, 2.894], [9.836, 3.583, 2.611], [0.69, 7.888, 6.713], [8.832, 7.515, 8.096], [7.206, 2.392, 2.188], [2.423, 4.817, 6.655], [3.856, 1.379, 5.724], [5.3, 5.005, 2.255], [7.984, 0.51, 3.875], [8.237, 3.292, 5.165], [3.396, 6.126, 0.793], [4.292, 1.411, 0.756], [6.105, 6.826, 0.185]], "Si": [[10.314, 6.882, 7.768], [0.895, 4.277, 6.705], [4.758, 8.01, 7.415], [2.404, 9.982, 3.337], [3.675, 5.144, 2.075], [8.246, 2.194, 9.203], [7.638, 0.83, 2.298]], "Sr": [[2.39, 6.984, 5.229], [7.691, 8.784, 10.157], [2.039, 8.821, 8.979], [6.287, 5.893, 4.451], [0.863, 4.621, 0.139], [9.641, 9.017, 4.825], [2.9, 3.248, 4.459], [5.781, 9.605, 4.751], [4.506, 4.785, 7.953]]}}, "structure_relaxed_by_dft": {"cubic_cell_side_angstrom": 10.358, "positions_angstrom": {"Al": [[5.395, 2.224, 9.883], [4.731, 10.111, 1.405], [2.68, 1.997, 1.347], [10.295, 0.669, 0.268], [0.15, 1.366, 7.49], [0.179, 8.225, 1.569], [8.092, 1.515, 5.391], [4.481, 7.289, 10.304], [6.299, 5.206, 0.794], [7.329, 3.976, 6.621], [9.494, 4.134, 4.217], [5.211, 1.988, 6.664], [9.059, 6.293, 2.327], [7.504, 7.356, 6.987], [8.455, 3.432, 1.596], [2.834, 0.168, 6.394]], "O": [[2.932, 3.714, 1.69], [4.715, 7.241, 5.962], [2.316, 1.207, 2.906], [0.588, 3.829, 5.136], [1.567, 0.386, 7.536], [6.944, 1.355, 9.758], [7.55, 8.044, 5.385], [0.281, 9.295, 0.176], [9.478, 1.039, 8.988], [2.231, 9.717, 4.937], [0.336, 6.45, 1.655], [4.022, 7.144, 8.568], [0.842, 6.61, 9.077], [7.938, 2.942, 7.855], [1.297, 1.738, 0.362], [8.875, 5.757, 3.977], [5.625, 3.643, 6.137], [6.28, 8.304, 7.873], [8.814, 8.039, 2.071], [5.716, 3.943, 10.108], [8.932, 3.154, 10.301], [0.664, 3.034, 7.695], [6.574, 1.049, 6.112], [7.945, 5.157, 1.45], [8.935, 0.576, 1.368], [3.902, 9.377, 7.186], [10.085, 5.394, 7.021], [1.208, 9.023, 2.785], [3.175, 5.543, 3.52], [9.543, 0.9, 6.113], [4.67, 2.22, 8.307], [4.235, 8.975, 0.21], [7.095, 5.662, 6.846], [6.422, 10.151, 1.915], [3.923, 9.576, 2.905], [9.828, 3.551, 2.613], [0.703, 7.842, 6.705], [8.853, 7.517, 8.104], [7.196, 2.38, 2.173], [2.389, 4.829, 6.627], [3.817, 1.44, 5.74], [5.312, 5.052, 2.257], [7.995, 0.528, 3.884], [8.197, 3.311, 5.171], [3.421, 6.128, 0.767], [4.291, 1.391, 0.775], [6.131, 6.822, 0.167]], "Si": [[10.319, 6.855, 7.764], [0.869, 4.272, 6.691], [4.766, 8.025, 7.387], [2.399, 9.99, 3.344], [3.689, 5.155, 2.052], [8.238, 2.168, 9.215], [7.646, 0.831, 2.306]], "Sr": [[2.403, 6.995, 5.199], [7.704, 8.785, 10.14], [2.036, 8.8, 8.951], [6.308, 5.886, 4.472], [0.823, 4.619, 0.153], [9.691, 9.063, 4.879], [2.832, 3.256, 4.426], [5.842, 9.599, 4.724], [4.443, 4.745, 7.981]]}}, "run_times": ["a learned potential's quench at 7 K/ps in LAMMPS, 4 melts to a run, 4 runs (398 to 403 atoms): 4,617 to 4,876 s each on 4 vCPUs (Intel Xeon).", "a learned potential's quench of 6 small cells in LAMMPS (79 atoms): 135 s on 4 vCPUs (Intel Xeon).", "r²SCAN relaxation, 6 runs (76 to 79 atoms): 25 to 61 s each on 16 vCPUs (AMD EPYC, Intel Xeon).", "r²SCAN single point, 6 runs (76 to 79 atoms): 5 to 16 s each on 16 vCPUs (AMD EPYC, Intel Xeon).", "HSE06 single point, 6 runs (76 to 79 atoms): 14 to 71 s each on 16 vCPUs (AMD EPYC, Intel Xeon)."]}